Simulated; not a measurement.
{"formula": "Cs4PdAs2S8", "space_group": "P-1", "property": "Bader charges", "method": {"name": "r²SCAN+rVV10, with Bader's analysis of the density", "program": "our DFT code", "known_error": "In our tests on over 100 crystals, our DFT code's and VASP's mean charges of an element differed by 0.01 e in the median, and by about 0.3 e at most, in perchlorates, where our DFT code's match a calculation with all the electrons."}, "notes": ["Sites are numbered by element in the order of the structure's list, and are given only where an element's atoms differ by 0.05 e or more.", "A Bader charge is not an oxidation state: in a salt it's usually smaller, and in an alloy it also counts how the atoms share the space.", "Our own script averages the atoms' charges, and gives any maximum of the density on a bond between two like atoms of a non-metal or metalloid to those atoms.", "The remaining notes are on the crystal's structure and ground state.", "The gap in r²SCAN+rVV10 is typically 20 to 30% too narrow, by our tests."], "values": {"mean_charges_e": {"Cs": 0.83, "Pd": 0.36, "As": 1.18, "S": -0.75}, "charges_of_unlike_sites_e": {"S1": -0.68, "S2": -0.86, "S3": -0.8, "S4": -0.68}, "mean_basin_volumes_Å3": {"Cs": 37.8, "Pd": 19.9, "As": 14.4, "S": 32.9}}, "structure": {"cell": {"a": 7.005, "b": 7.275, "c": 9.57, "alpha": 88.55, "beta": 73.09, "gamma": 83.02}, "sites": [["Cs", "2i", 0.3048, 0.3044, 0.1201], ["Cs", "2i", 0.2932, 0.7586, 0.4796], ["Pd", "1a", 0, 0, 0], ["As", "2i", 0.1523, 0.2629, 0.7293], ["S", "2i", 0.152, 0.8087, 0.1488], ["S", "2i", 0.2111, 0.2542, 0.4976], ["S", "2i", 0.2217, 0.5133, 0.8026], ["S", "2i", 0.3019, 1.0163, 0.8144]], "relaxed_in": "r²SCAN+rVV10", "starting_structure": "a guess, made by putting other elements into another crystal's structure, and relaxing or resizing it with learned potentials"}, "ground_state": {"method": "r²SCAN+rVV10", "program": "our DFT code", "energy_above_hull_meV_per_atom": 0, "magnetic_order": "none"}, "run_times": {"this_property": ["Our DFT code, r²SCAN+rVV10 single point with Bader charges (15 atoms, 96 k-points): 16 s on 16 vCPUs (AMD EPYC)."]}}